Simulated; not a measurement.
{"property": "energy of slip along a plane", "host": "Ru", "host_structure": "fcc", "slip": "slip by 1/6[1 1 -2] on (1 1 1)", "condition": "−3% of normal strain", "series": ["The slip by 1/6[1 1 -2] on (1 1 1) in fcc Ru, by normal strain"], "definition": "It's the generalised stacking-fault energy: the excess over the perfect crystal, for each unit of area, as the crystal above a plane slips on that below. Its highest value is the unstable fault energy, and isn't a dislocation's Peierls barrier. On the straight path the atoms and the cell relax only along the normal. No atom relaxes along the vector, and the plane keeps its smallest cell, so a lower route may exist. The strain lies along the normal, with the plane's lattice held. Every functional's energy is at r²SCAN's constant normal stress, and counts the work done against that, which is most of the strain's effect, so their agreement on it says little.", "method": "r²SCAN, with plane waves and PAW, in a leaning periodic cell of 10 atoms with no vacuum, and one slip plane in its 21 Å. The learned potential PET-MAD mapped 77 shifts, up to 0.5 Å to either side of the straight path, in the unstrained neutral crystal. It found no route over 4% lower, and r²SCAN's top fell by under 2% when it was shaken and freed sideways. The plane waves faded out smoothly about a cutoff of 450 eV, with Gaussian smearing of 0.2 eV, and energies are taken to zero width. It was relaxed on 17×17×2 (generalised) k-points, and its energy is on 32×32×4 (generalised). The DFT code's search for lower electronic states ran on each final structure, and included magnetic ones. PBEsol, RPBE and LDA repeated the highest points and the end as single points on r²SCAN's structures, at 360, 360 and 360 eV. The structures were scaled by 0.996 for PBEsol, 1.012 for RPBE and 0.990 for LDA, which brings the pure host to that functional's own volume. There is no spin–orbit coupling, and no vibration or temperature. Neighbours are listed out to 3.27 Å, or to 1.22 times the nearest one's distance if that is more.", "known_errors": "The energy of slip hasn't been checked against measurements. Cells half as long again moved six curves' tops by 0.3% on average. A search on a wider grid, with about four times the points, found no lower unbroken path for any of 20 curves drawn at random. The effect of strain or of carriers hasn't been checked against measurements.", "geometry_r2SCAN": {"vector_in_the_printed_cells_ang": [1.338, 0.773, 0.0], "its_length_ang": 1.546, "gap_between_the_atomic_planes_ang": 2.12}, "straight_path": {"highest_energy_mJ_per_m2": {"r2SCAN": 629, "PBEsol": 671, "RPBE": 584, "LDA": 694}, "agreement": "The methods agree on the sign. They span 110, or 17% of their mean size.", "its_share_of_the_vector": 0.45, "steepest_slope_r2SCAN_GPa": 13.93, "curve_r2SCAN": {"share_of_the_vector": [0.1, 0.2, 0.3, 0.4, 0.45, 0.5, 0.6, 0.7, 0.8, 0.9, 1.0], "energy_mJ_per_m2": [73.0, 254, 463, 606, 629, 610, 435, 93.2, -329, -686, -830], "restoring_stress_GPa": [9.02, 13.57, 12.12, 5.27, 0.38, -5.19, -16.83, -25.53, -26.56, -17.32, 0.0], "expansion_along_the_normal_ang": [0.01, 0.02, 0.03, 0.04, 0.03, 0.03, 0.0, -0.03, -0.06, -0.08, -0.09], "shortest_distance_across_the_plane_ang": ["Ru–Ru 2.59", "Ru–Ru 2.58", "Ru–Ru 2.58", "Ru–Ru 2.58", "Ru–Ru 2.58", "Ru–Ru 2.57", "Ru–Ru 2.56", "Ru–Ru 2.54", "Ru–Ru 2.53", "Ru–Ru 2.53", "Ru–Ru 2.57"]}, "at_the_highest_point_r2SCAN": {"on_the_coarser_mesh_mJ_per_m2": 609, "nearest_inequivalent_atoms": [{"element": "Ru", "height_ang": -5.32, "neighbours_ang": "3 Ru at 2.622, 3 Ru at 2.639, 6 Ru at 2.677", "bader_charge_e": -0.01}, {"element": "Ru", "height_ang": -3.18, "neighbours_ang": "3 Ru at 2.591, 3 Ru at 2.639, 6 Ru at 2.677", "bader_charge_e": 0.01}, {"element": "Ru", "height_ang": -1.1, "neighbours_ang": "2 Ru at 2.579, 3 Ru at 2.591, 6 Ru at 2.677, 1 Ru at 3.142, 1 Ru at 3.254", "bader_charge_e": -0.01}], "cell_ang": [[2.677, 0.0, 0.0], [1.338, 2.318, 0.0], [-0.736, 1.12, 21.234]], "atoms_ang": ["Ru 1.338 0.773 1.046", "Ru 2.677 1.545 3.163", "Ru 1.338 2.318 5.281", "Ru 1.338 0.773 7.419", "Ru 2.677 1.545 9.499", "Ru 1.941 2.666 11.702", "Ru 1.941 1.120 13.781", "Ru 0.602 1.893 15.920", "Ru 1.941 2.666 18.038", "Ru 1.941 1.120 20.155"]}}, "energy_at_the_straight_path's_end_mJ_per_m2": {"r2SCAN": -830, "PBEsol": -797, "RPBE": -753, "LDA": -812}, "perfect_crystal_r2SCAN": {"space_group": "Fm-3m (225)", "unstrained_cell_to_which_the_indices_refer": {"a_ang": 3.786, "b_ang": 3.786, "c_ang": 3.786, "alpha": 90.0, "beta": 90.0, "gamma": 90.0}, "bulk_modulus_at_fixed_shape_and_sites_GPa": 332, "stress_xx_yy_zz_GPa_tension_positive": [-5.3, -5.3, -23.2], "atoms": [{"element": "Ru", "neighbours_ang": "6 Ru at 2.624, 6 Ru at 2.677", "bader_charge_e": 0.0}]}, "run_times": ["r²SCAN relaxation of the perfect crystal, in the DFT code (1 atoms): 14 s on 8 vCPUs (AMD EPYC).", "a search of paths of slip on the learned potential PET-MAD (6 atoms): 18 s on 16 vCPUs (AMD EPYC).", "r²SCAN single points of the perfect crystal, in the DFT code (10 atoms): 212 s on 8 vCPUs (AMD EPYC).", "r²SCAN relaxations and single points along a slip, in the DFT code, 3 runs (10 atoms): 222 to 1,554 s each on 16 vCPUs (AMD EPYC, Intel Xeon 6975P-C).", "PBEsol search for the perfect crystal's volume, in the DFT code (1 atoms): 8 s on 8 vCPUs (AMD EPYC).", "PBEsol single points on r²SCAN's structures, in the DFT code (10 atoms): 184 s on 16 vCPUs (Intel Xeon).", "RPBE search for the perfect crystal's volume, in the DFT code (1 atoms): 7 s on 8 vCPUs (AMD EPYC).", "RPBE single points on r²SCAN's structures, in the DFT code (10 atoms): 428 s on 16 vCPUs (Intel Xeon).", "LDA search for the perfect crystal's volume, in the DFT code (1 atoms): 4 s on 8 vCPUs (AMD EPYC).", "LDA single points on r²SCAN's structures, in the DFT code (10 atoms): 157 s on 16 vCPUs (Intel Xeon)."]}